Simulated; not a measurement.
{"property": "ideal tensile strength", "host": "Mo", "host_structure": "bcc", "load": "tension along [1 0 0]", "guest": "Cu on 1 of 16 Mo sites", "cell": "Mo15Cu", "series": ["The ideal strength of bcc Mo in tension along [1 0 0], with a guest on 1 of 16 Mo sites", "The ideal strength of bcc Mo in tension along [1 0 0], by its share of Cu on Mo sites"], "definition": "The crystal is stretched along [1 0 0], which is z, with its atoms and the other five stresses relaxed. The x axis is along [0 1 0]. The guests form an ordered, neutral superlattice, whether or not so much would dissolve. Its planes of guests can set the peak, so a random solution's strength may be quite different. The ideal strength is the first peak of the true stress against the engineering strain, along a path that keeps the cell's periodicity and the symmetry that the load leaves. It is an upper bound for a crystal with no defects, and real ones usually fail far below it.", "method": "r²SCAN, PBEsol and RPBE each relaxed the crystal and followed its own path, in VASP 6.6.1 (a patched build), in a cell of 16 atoms with 432 k-points and Methfessel–Paxton smearing of 0.2 eV. All values are from plane waves to 600 eV and the PAW datasets Mo_sv_GW and Cu_GW. Stresses were corrected for the basis's Pulay stress. An optimiser of ours relaxed whatever the load's symmetry leaves free, until what was left should change the stress by about 1% or 0.02 GPa, though a point, even the peak, can be some 6% high where the crystal is about to give way. The highest point was then nudged, within that symmetry, and relaxed again more tightly. A fall of under 2% or 0.12 GPa isn't counted as a peak. The peak is the highest calculated point, so its strain can be off by half a step, and its stress can be about 2% low. The runs had no spin, and at the highest stress a start from parallel moments found no lower state. With no load, the cell was also relaxed from a shake, which found nothing over 0.015 eV lower. The pure host's path, on its own usual k-mesh, was tested near its highest stress, and further back if it was unstable there. The test took the phonons by finite displacements (Phonopy), at the 32 wavevectors of a supercell of 32 atoms with 216 k-points, and long waves in every direction from the elastic constants under that stress. It misses instabilities at other wavevectors, and any that has healed by that strain. Wavevectors are in the conventional cell's reciprocal vectors. There is no spin–orbit coupling, zero-point motion or temperature.", "known_errors": "Values of this sort haven't been checked against measurements. In a sample of cases, a finer k-mesh with less smearing moved most peaks by under 1%, but several metals' by up to 7%. Where a curve pauses, the mesh can also decide whether that pause counts as the first peak, and so change the value severalfold. Single points in a second code, our DFT code, on the same structures gave most peak stresses within 2%, and all over 1 GPa within 6%. A metal's first slope is less certain than its peak. In tests of a metal with a guest, the finer mesh moved changes from the pure host of under 20% by up to 2 percentage points, so a smaller change means little.", "peak_stress_GPa": {"r2SCAN": 25.1, "PBEsol": 23.9, "RPBE": 21.6}, "agreement": "The methods span 3.5 GPa, or 15% of their mean size.", "strain_at_the_peak_percent": {"r2SCAN": 12.5, "PBEsol": 11.9, "RPBE": 12.5}, "how_the_path_ends": {"r2SCAN, PBEsol and RPBE": "The stress passes through a smooth peak."}, "earlier_instability": "Whether a distortion that the path forbids sets in earlier wasn't tested. In r²SCAN, in the pure host, no tested phonon or long wave is clearly unstable at a strain of 12.5%, where the stress is 100% of its highest.", "pure_host_peak_stress_on_the_same_k_points_GPa": {"r2SCAN": 31.6, "PBEsol": 30.1, "RPBE": 27.4}, "change_from_the_pure_host_percent": {"r2SCAN": -20.4, "PBEsol": -20.8, "RPBE": -21.0}, "agreement_on_the_change": "The methods agree on the sign. They span 0.6 percentage points, or 3% of their mean size.", "unstrained_crystal": {"space_group": "Pm-3m (221)", "conventional_cell_to_which_the_indices_refer_as_a_mean_over_the_supercell": {"r2SCAN": {"a_ang": 3.139}, "PBEsol": {"a_ang": 3.119}, "RPBE": {"a_ang": 3.166}}, "volume_that_the_guest_adds_good_to_about_1_r2SCAN_ang3": -2.8, "structure_r2SCAN": {"cell_ang": [[0.0, 6.279, 0.0], [6.279, 0.0, 0.0], [0.0, 0.0, -6.279]], "atoms_ang": ["Mo 1.577 4.701 -4.701", "Mo 4.701 1.577 -4.701", "Mo 0.000 0.000 -3.139", "Mo 1.577 1.577 -1.577", "Mo 3.139 0.000 0.000", "Mo 0.000 3.139 0.000", "Mo 1.577 1.577 -4.701", "Mo 3.139 3.139 -3.139", "Mo 4.701 1.577 -1.577", "Mo 1.577 4.701 -1.577", "Mo 3.139 3.139 0.000", "Mo 4.701 4.701 -4.701", "Mo 0.000 3.139 -3.139", "Mo 3.139 0.000 -3.139", "Mo 4.701 4.701 -1.577", "Cu 0.000 0.000 0.000"]}}, "path_r2SCAN": {"columns": ["strain_percent", "stress_GPa", "energy_meV_per_atom", "volume_change_percent", "strain_along_x_percent", "strain_along_y_percent", "the_Mo–Mo_bond_that_stretches_most_ang"], "rows": ["0.0 | 0.03 | 0.0 | 0.0 | 0.0 | 0.0 | 3.155", "1.0 | 3.34 | 1.6 | 0.4 | -0.3 | -0.3 | 3.189", "2.5 | 7.98 | 9.8 | 1.1 | -0.7 | -0.7 | 3.241", "5.0 | 14.6 | 36.7 | 2.1 | -1.4 | -1.4 | 3.329", "7.5 | 20.0 | 77.2 | 3.1 | -2.1 | -2.1 | 3.416", "10.0 | 23.9 | 127.8 | 3.9 | -2.8 | -2.8 | 3.501", "11.2 | 24.9 | 155.5 | 4.1 | -3.2 | -3.2 | 3.546", "12.5 | 25.1 | 183.7 | 4.4 | -3.7 | -3.7 | 3.592", "13.8 | 24.7 | 211.5 | 4.4 | -4.2 | -4.2 | 3.633", "15.0 | 23.9 | 238.3 | 4.4 | -4.7 | -4.7 | 3.67"]}, "path_PBEsol_strain_percent_and_stress_GPa": "0.0 0.01; 1.0 3.22; 2.5 7.68; 5.0 14.3; 7.5 19.5; 10.0 22.9; 11.2 23.7; 11.9 23.9; 12.5 23.7; 13.8 22.9; 15.0 21.3", "path_RPBE_strain_percent_and_stress_GPa": "0.0 0.03; 1.0 2.94; 2.5 7.0; 5.0 12.9; 7.5 17.6; 10.0 20.7; 11.2 21.5; 12.5 21.6; 13.8 21.1; 15.0 20.1", "at_the_highest_stress_r2SCAN": {"space_group": "P4/mmm (123)", "stresses_xx_yy_zz_yz_xz_xy_GPa_tension_positive": [0.0, 0.0, 25.1, 0.0, 0.0, 0.0], "bonds_in_the_cell_with_their_lengths_unstrained_and_here_ang": ["4 Mo–Mo: 3.15 to 3.59", "2 Mo–Cu: 3.14 to 3.53", "6 Mo–Mo: 3.14 to 3.53", "4 Mo–Mo: 3.12 to 3.47", "8 Mo–Mo: 2.71 to 2.80", "16 Mo–Mo: 2.72 to 2.79", "8 Mo–Mo: 2.71 to 2.76", "4 more sets", "12 Mo–Mo: 3.14 to 3.02", "4 Mo–Cu: 3.14 to 3.02", "8 Mo–Mo: 3.15 to 3.01"], "structure": {"cell_ang": [[0.0, 6.047, 0.0], [6.047, 0.0, 0.0], [0.0, 0.0, -7.064]], "atoms_ang": ["Mo 1.505 4.542 -5.268", "Mo 4.542 1.505 -5.268", "Mo 0.000 0.000 -3.532", "Mo 1.505 1.505 -1.796", "Mo 3.024 0.000 0.000", "Mo 0.000 3.024 0.000", "Mo 1.505 1.505 -5.268", "Mo 3.024 3.024 -3.532", "Mo 4.542 1.505 -1.796", "Mo 1.505 4.542 -1.796", "Mo 3.024 3.024 0.000", "Mo 4.542 4.542 -5.268", "Mo 0.000 3.024 -3.532", "Mo 3.024 0.000 -3.532", "Mo 4.542 4.542 -1.796", "Cu 0.000 0.000 0.000"]}}, "run_times": ["r²SCAN relaxation of the crystal, in VASP, 2 runs (1 atoms): 29 to 178 s each on 16 vCPUs (AMD EPYC).", "r²SCAN relaxations of the crystal with its guest, in VASP (16 atoms): 2,299 s on 32 vCPUs (AMD EPYC).", "r²SCAN relaxations along the path, in VASP, 4 runs (16 atoms): 1,219 to 1,541 s each on 32 vCPUs (AMD EPYC).", "r²SCAN relaxations along the path, in VASP, 2 runs (1 atoms): 404 to 839 s each on 16 vCPUs (AMD EPYC).", "r²SCAN phonons and stiffness of the unstrained crystal, in VASP (32 atoms): 2,504 s on 32 vCPUs (Intel Xeon).", "r²SCAN phonons and stiffness of the strained crystal, in VASP (32 atoms): 2,670 s on 32 vCPUs (Intel Xeon).", "r²SCAN single point at the peak, and a trial of moments, in VASP (16 atoms): 1,239 s on 32 vCPUs (AMD EPYC).", "PBEsol relaxation of the crystal, in VASP (16 atoms): 351 s on 32 vCPUs (Intel Xeon).", "PBEsol relaxations along the path, in VASP, 3 runs (16 atoms): 1,183 to 1,805 s each on 32 vCPUs (AMD EPYC, Intel Xeon).", "PBEsol relaxation of the crystal, in VASP (1 atoms): 20 s on 16 vCPUs (AMD EPYC).", "PBEsol relaxations along the path, in VASP (1 atoms): 135 s on 16 vCPUs (AMD EPYC).", "RPBE relaxation of the crystal, in VASP (16 atoms): 384 s on 32 vCPUs (AMD EPYC).", "RPBE relaxations along the path, in VASP, 3 runs (16 atoms): 791 to 1,397 s each on 32 vCPUs (AMD EPYC, Intel Xeon).", "RPBE relaxation of the crystal, in VASP (1 atoms): 20 s on 16 vCPUs (AMD EPYC).", "RPBE relaxations along the path, in VASP (1 atoms): 184 s on 16 vCPUs (AMD EPYC)."]}